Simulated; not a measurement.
{"material": "Pm-3m TmAu(110) on Cmcm CaPtO₃(110)", "family": "metals on semiconductors and insulators", "design": {"substrate": "CaPtO3", "film": "TmAu", "fit": 1}, "method": "One abrupt interface between two stoichiometric slabs in vacuum, at 0 K, with the film strained to the substrate. Indices are on the axes of each space group's standard setting. Each crystal was relaxed beforehand in r²SCAN+rVV10 in VASP. The learned potential PET-MAD ranked its faces and endings, and with D3 chose the arrangement, and but for magnetic metals and some other magnets set the film's thinning and inner displacements and each slab's far face, which DFT holds as they are. r²SCAN+rVV10 in our DFT code (PAW, 480 eV, dipole correction) relaxed up to 6 Å on each side of the interface, and the same atoms of each slab alone, for up to three pairs of endings. The values are those of the pair with the highest work of separation less the cost of its two cuts, which is the potential's less what the bare slabs gain in DFT. Band edges are those of the unstrained bulk crystals in HSE06, plus any spin–orbit shift from r²SCAN in VASP, lined up by the atoms' potentials in each slab's middle, and followed to the interface along any field there.", "check_against_measurements": {"summary": "The barriers were compared with published measurements on 249 pairs, whatever face was measured and with a pair's two barriers related by its measured gap, and were 0.45 eV off for electrons and 0.53 for holes (root mean square), with the largest misses on wide gaps. Their differences between two substrates under one metal beat predicting none, though for electrons only narrowly without the gaps of over 5 eV, but those between two metals on one substrate didn't: they were 0.44 eV off against 0.38, though 70% of those measured at 0.2 eV or more had the right sign. The works were compared with those of 62 pairs, mostly from liquid drops on ceramics or glass and then raised by 28% (the median by which the solid metals' calculated surface energies exceed their liquids' measured surface tensions), and were 0.76 J/m² too high on average, most of all on nitrides, SiC and diamond, and their differences were worse than predicting none (1.04 against 0.54 J/m²). The dipole is unchecked. Where two metals' barriers were calculated to differ by 0.65 eV or more, the measured difference was typically a third of that, so a ranking of metals is the calculation's, and may not hold in real contacts. The 25 electron barriers that were calculated at 0.6 eV or less, with 1.5 eV or more for holes, were 0.5 eV too low on average. About a fifth of the library was added after this comparison: most of its magnets, ordered alloys and semimetals, every crystal of over 24 atoms, and those with Pr, Nd or a noble gas. Eleven electron barriers with those metals, seven of them Cr's, were then 0.77 eV off, or 0.43 without Cr on BN, which was 2.2 eV too low. Three more were stopped unfinished.", "properties": {"electron barrier": {"bar": "missed, with an error in a change of substrate of 0.63 eV, against a bar of 0.40 and 1.31 for predicting no change", "least_change_taken_as_resolved": "0.65 eV"}, "hole barrier": {"bar": "missed, with an error in a change of substrate of 0.80 eV, against a bar of 0.40 and 1.71 for predicting no change", "least_change_taken_as_resolved": "0.8 eV"}}, "failed": {"a barrier's change between two metals on one substrate": "an error of 0.44 eV, against a bar of 0.40 and 0.38 for predicting no change", "work of separation": "an error in a change of 1.04 J/m², against a bar of 0.45 and 0.54 for predicting no change"}}, "known_limit": "Against measurements of liquid metals on crystals with a gap, this method's works of separation did worse than predicting no change. They are those of ideal, clean faces, and can be many times the measured ones, above all on diamond, SiC and nitrides. Where our DFT code holds a lanthanide's 4f shell in the core, it uses pslibrary's PAW files with an added f projector. That projector was set by agreement with VASP, so a repeat in VASP isn't wholly independent. Our DFT code often warns that a k-mesh, which is shifted off Γ, lacks the crystal's symmetry. For 107 bulk crystals with that warning, the HSE06 gaps were within 0.1 eV of VASP's. Its effect on the slabs is untested.", "warnings": ["The 4f electrons of Tm are held in the core, as for a trivalent atom, by pslibrary's PAW files with an added f projector that was set by agreement with VASP.", "Nothing tests how far the two crystals would react in time, or whether this interface could be grown. Other faces, endings or oxygen contents can give very different values."], "caution": "Some of these results are doubtful; see the notes after them.", "substrate": {"formula": "CaPtO3", "space_group": "Cmcm", "lattice_lengths_A": [3.142, 9.849, 7.357], "face": "(110)", "cells_in_the_ending": 1, "outer_planes_before_relaxing": "O, O at 0.8 Å, Ca at 1.1 Å, Pt₂O at 1.8 Å (the cut goes through a plane of O₂, and leaves it partly filled, with O)", "on_the_relaxed_bare_face": "each element's outermost atom lies at a depth of 0.0 Å for O, 0.6 Å for Ca and 1.6 Å for Pt", "hse06_gap_eV": 3.11, "r2scan_rvv10_gap_without_spin_orbit_coupling_eV": 1.64, "spin_orbit_coupling_included": true, "bare_ionisation_energy_eV": 6.75, "bare_electron_affinity_eV": 3.64}, "film": {"formula": "TmAu", "space_group": "Pm-3m", "lattice_lengths_A": [3.51, 3.51, 3.51], "face": "(110)", "cells_in_the_ending": 1, "outer_planes_before_relaxing": "TmAu, TmAu at 2.5 Å", "on_the_relaxed_bare_face": "each element's outermost atom lies at a depth of 0.0 Å for Tm and 0.1 Å for Au", "note": "The lattice lengths are the unstrained crystal's, and the bare levels the strained film's.", "bare_work_function_eV": 3.44}, "fit": "2 cells of TmAu(110) on 1 of CaPtO₃(110), with [1-10] along [1-10], in 38.0 Å² and 100 atoms; the film is strained by +4.8% and +4.1% in the plane and −4.4% along its normal", "values": {"electron_barrier_eV": 2.19, "hole_barrier_eV": 0.92, "work_of_separation_J_per_m2": 4.95, "shortest_distance_across_A": 2.14, "interface_dipole_eV": -2.39}, "standard_errors": {"work_of_separation_J_per_m2": 0.11, "electron_barrier_eV": 0.04, "hole_barrier_eV": 0.04, "interface_dipole_eV": 0.27}, "definitions": {"electron_barrier_eV": "The substrate's conduction edge less the Fermi level.", "hole_barrier_eV": "The Fermi level less the substrate's valence edge.", "work_of_separation_J_per_m2": "The energy to part the interface into two relaxed slabs, with the film still strained.", "shortest_distance_across_A": "The shortest distance between an atom of the substrate and one of the film.", "interface_dipole_eV": "How far joining raises the film's levels against the substrate's, from where a common vacuum level puts them.", "standard_errors": "Rough allowances for tied endings, a field in a slab, charge in r²SCAN's bands or a semimetal's gap on the k-mesh. They aren't statistical, and leave out the method's own error."}, "search": ["the learned potential PET-MAD, with D3's dispersion, relaxed 32 placings of 2 pairs of endings, and has a work of separation of 4.77 J/m² for this one", "CaPtO₃ ends, before relaxing and in one cell of its face, in O, O at 0.8 Å, Ca at 1.1 Å, Pt₂O at 1.8 Å (the cut goes through a plane of O₂, and leaves it partly filled, with O)", "TmAu ends, before relaxing and in one cell of its face, in TmAu, TmAu at 2.5 Å", "the potential has no spin, and was given Y in place of Tm"], "other_endings": ["in the same DFT with CaPtO₃ ending in O₂, Ca at 0.4 Å, Pt₂O at 1.0 Å, O at 1.4 Å, which ranks 0.05 J/m² behind: electron barrier 2.12 eV, hole barrier 0.99 eV, dipole −1.84 eV and work of separation 4.73 J/m², with a bare ionisation energy of 6.28 eV for CaPtO₃ and Tm–O nearest across (its joined cell's furthest atom, of O, moved 0.59 Å; less sure, for states deep in a bare slab's gap)", "another pair of endings ties with the first, in this ranking or in the potential's alone, so its values could have come first"], "bonding": "shortest distance across 2.14 Å (Tm–O, the film's atom first); contacts within 1.17 times their covalent radii and 0.7 Å of both atoms' shortest: Tm–O 15.8 per nm² at 2.14–2.33 Å, Tm–Pt 5.3 per nm² at 2.80–2.82 Å, Au–Ca 2.6 per nm² at 3.28 Å", "structure": {"cell_A": [[5.169, 0.0, 0.0], [0.0, 7.357, 0.0], [0.0, 0.0, 50.4]], "symbols": "O O Ca O Pt Pt O Ca O O O O Ca O Pt Pt O Ca O O O O Ca O Pt Pt O Ca O O O O Ca O Pt Pt O Ca O O O O Ca O Pt Pt O Ca O O O O Ca O Pt Pt O Ca O O O O Ca O Pt Pt O Ca O O O O Ca O Pt Pt O Ca O O Tm Au Tm Au Tm Au Tm Au Tm Au Tm Au Tm Au Tm Au Tm Au Tm Au", "substrate_atoms": 80, "positions_from_the_learned_potential_A": [[0.73, 0.93, 7.47], [3.15, 4.32, 8.03], [4.32, 2.4, 8.14], [0.85, 5.71, 8.73], [1.64, 3.95, 9.16], [1.43, 0.26, 9.09], [2.38, 2.01, 9.26], [4.01, 5.6, 9.75], [5.02, 0.35, 10.3], [5.01, 3.42, 10.22], [2.26, 7.03, 10.99], [2.22, 3.99, 11.06], [3.39, 1.83, 11.33], [4.97, 5.51, 11.86], [0.55, 3.67, 12.13], [0.58, 7.35, 12.14], [1.34, 1.84, 12.36], [2.92, 5.55, 12.84], [4.04, 0.35, 13.23], [4.04, 3.33, 13.23], [1.29, 7.01, 14.0], [1.29, 4.03, 14.0], [2.44, 1.84, 14.37], [4.0, 5.52, 14.87], [4.77, 3.68, 15.11], [4.77, 0.0, 15.11], [0.38, 1.84, 15.36], [1.94, 5.52, 15.86], [3.09, 0.35, 16.22], [3.09, 3.33, 16.22], [0.34, 7.01, 17.0], [0.34, 4.03, 17.0], [1.49, 1.84, 17.36], [3.04, 5.52, 17.86], [3.82, 3.68, 18.11], [3.82, 0.0, 18.11], [4.6, 1.84, 18.36], [0.99, 5.52, 18.85], [2.13, 0.35, 19.22], [2.13, 3.33, 19.22], [4.55, 7.01, 19.99], [4.55, 4.03, 19.99], [0.53, 1.84, 20.36], [2.09, 5.52, 20.85], [2.86, 3.68, 21.1], [2.86, 0.0, 21.1], [3.64, 1.84, 21.35], [0.03, 5.52, 21.85], [1.18, 0.35, 22.21], [1.18, 3.33, 22.21], [3.6, 7.01, 22.98], [3.6, 4.03, 22.98], [4.74, 1.84, 23.35], [1.13, 5.52, 23.85], [1.91, 3.68, 24.09], [1.91, 0.0, 24.09], [2.69, 1.84, 24.34], [4.24, 5.52, 24.84], [0.22, 0.35, 25.2], [0.22, 3.33, 25.2], [2.66, 7.01, 25.95], [2.63, 4.02, 25.96], [3.79, 1.81, 26.35], [0.22, 5.51, 26.83], [0.93, 3.66, 27.08], [1.0, 7.34, 27.09], [1.72, 1.83, 27.34], [3.37, 5.44, 27.82], [4.48, 0.29, 28.21], [4.36, 3.28, 28.07], [1.95, 6.99, 28.82], [1.61, 3.99, 29.0], [2.75, 1.89, 29.33], [4.21, 5.41, 30.24], [0.07, 3.59, 30.29], [4.91, 7.34, 30.16], [0.75, 1.72, 30.55], [1.99, 5.69, 30.52], [3.78, 3.15, 31.64], [0.44, 6.84, 32.01], [4.79, 1.75, 42.93], [2.2, 3.59, 42.71], [2.2, 1.75, 40.43], [4.79, 3.58, 40.56], [4.8, 1.74, 37.98], [2.21, 3.58, 37.98], [2.22, 1.79, 35.54], [4.74, 3.56, 35.52], [4.96, 1.52, 32.58], [1.83, 3.68, 33.32], [4.79, 5.42, 42.93], [2.2, 7.27, 42.71], [2.2, 5.42, 40.43], [4.79, 7.26, 40.56], [4.8, 5.42, 37.98], [2.21, 7.26, 37.98], [2.17, 5.44, 35.55], [4.8, 7.27, 35.61], [4.52, 5.06, 32.62], [2.52, 7.3, 33.36]], "relaxed_positions_A": [[0.73, 0.93, 7.47], [3.15, 4.32, 8.03], [4.32, 2.4, 8.14], [0.85, 5.71, 8.73], [1.64, 3.95, 9.16], [1.43, 0.26, 9.09], [2.38, 2.01, 9.26], [4.01, 5.6, 9.75], [5.02, 0.35, 10.3], [5.01, 3.42, 10.22], [2.26, 7.03, 10.99], [2.22, 3.99, 11.06], [3.39, 1.83, 11.33], [4.97, 5.51, 11.86], [0.55, 3.67, 12.13], [0.58, 7.35, 12.14], [1.34, 1.84, 12.36], [2.92, 5.55, 12.84], [4.04, 0.35, 13.23], [4.04, 3.33, 13.23], [1.29, 7.01, 14.0], [1.29, 4.03, 14.0], [2.44, 1.84, 14.37], [4.0, 5.52, 14.87], [4.77, 3.68, 15.11], [4.77, 0.0, 15.11], [0.38, 1.84, 15.36], [1.94, 5.52, 15.86], [3.09, 0.35, 16.22], [3.09, 3.33, 16.22], [0.34, 7.01, 17.0], [0.34, 4.03, 17.0], [1.49, 1.84, 17.36], [3.04, 5.52, 17.86], [3.82, 3.68, 18.11], [3.82, 0.0, 18.11], [4.6, 1.84, 18.36], [0.99, 5.52, 18.85], [2.13, 0.35, 19.22], [2.13, 3.33, 19.22], [4.55, 7.01, 19.99], [4.55, 4.03, 19.99], [0.53, 1.84, 20.36], [2.09, 5.52, 20.85], [2.86, 3.68, 21.1], [2.86, 0.0, 21.1], [3.64, 1.84, 21.35], [0.03, 5.52, 21.85], [1.18, 0.35, 22.21], [1.18, 3.33, 22.21], [3.6, 7.01, 22.98], [3.6, 4.03, 22.98], [4.74, 1.84, 23.35], [1.13, 5.52, 23.85], [1.91, 3.68, 24.09], [1.91, 0.0, 24.09], [2.69, 1.84, 24.34], [4.24, 5.52, 24.84], [0.22, 0.35, 25.2], [0.22, 3.33, 25.2], [2.66, 7.0, 25.95], [2.63, 4.02, 25.97], [3.79, 1.8, 26.33], [0.2, 5.5, 26.84], [0.94, 3.65, 27.08], [1.0, 7.34, 27.09], [1.73, 1.82, 27.34], [3.37, 5.41, 27.81], [4.49, 0.29, 28.21], [4.38, 3.26, 28.08], [1.94, 6.97, 28.81], [1.65, 3.99, 28.98], [2.79, 1.86, 29.3], [4.23, 5.38, 30.24], [0.1, 3.58, 30.27], [4.94, 7.32, 30.14], [0.79, 1.7, 30.53], [2.01, 5.68, 30.5], [3.84, 3.1, 31.66], [0.44, 6.8, 32.03], [4.76, 1.87, 42.62], [2.17, 3.71, 42.4], [2.17, 1.87, 40.12], [4.75, 3.7, 40.25], [4.76, 1.86, 37.67], [2.18, 3.7, 37.67], [2.23, 1.93, 35.35], [4.83, 3.67, 35.43], [5.04, 1.51, 32.51], [1.8, 3.76, 33.15], [4.76, 5.55, 42.62], [2.17, 7.39, 42.4], [2.17, 5.55, 40.12], [4.75, 7.38, 40.25], [4.76, 5.54, 37.67], [2.18, 7.38, 37.67], [2.14, 5.55, 35.33], [4.68, 7.38, 35.48], [4.5, 5.04, 32.53], [2.61, 7.41, 33.21]], "largest_force_eV_per_A": 0.036}, "notes_on_the_results": {"warnings": ["The slab of CaPtO₃ carries a field, by which its levels are put 0.19 eV higher at the interface than in its middle. The values are less sure for that.", "Alone, the slab of CaPtO₃ has states deep in its gap, as a face that isn't fully reconstructed does. Its bare levels, the dipole and the work may therefore be far from a real surface's, and so may the line-up where the crystals hardly bond."]}, "run_times": ["structure search with the learned potential PET-MAD and D3 (100 atoms): 228 s on 16 vCPUs (AMD EPYC).", "r²SCAN+rVV10 potentials and edges of a bulk crystal in our DFT code (10 atoms): 5 s on 16 vCPUs (AMD EPYC).", "HSE06 band edges of a bulk crystal in our DFT code (10 atoms): 6 s on 16 vCPUs (AMD EPYC).", "r²SCAN+rVV10 relaxation of a slab in our DFT code, 5 runs (20 to 100 atoms): 42 to 320 s each on 16 vCPUs (AMD EPYC, Intel Xeon).", "r²SCAN+rVV10 single point of a slab in our DFT code, 5 runs (20 to 100 atoms): 16 to 213 s each on 16 vCPUs (AMD EPYC, Intel Xeon)."]}